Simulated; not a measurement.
{"reaction": "Ru(EtCp)(dmpd) + OH → Ru(CH3C(CH2)CHC(CH2)CH2)(EtCp) + H2O", "what": "Abstraction in the gas: OH takes H from C.", "abbreviations": {"dmpd": "2,4-dimethylpentadienyl, C7H11", "EtCp": "ethylcyclopentadienyl, C7H9"}, "about": "One reaction of two uncharged molecules in the gas. The first is a precursor for atomic layer or chemical vapour deposition, a fragment of one or the product of its earlier exchanges, and the other a co-reactant, etchant, by-product or radical that it may meet. Such reactions run where doses overlap, and are only analogues of those on a surface. The reaction was listed by rule, so the same pair may react faster in another way, and its molecules may never have been made. Each is taken as a monomer, though some, such as BH3 and many of Al's, dimerise. Formulas show which atoms are joined, and no multiple bonds.", "method": {"program": "PySCF 2.15.1, in Gaussian basis sets with density fitting. Elements beyond Kr have scalar-relativistic core potentials, and lighter ones no relativity.", "search": "The learned potential OrbMol-v2 searched each molecule's shapes, conformers and spins. It sought the path from random guesses with the bonds half made, and by drawing the free molecules together, and followed each saddle down on both sides. Isomers of one complex are taken to interconvert freely.", "structures": "The lowest few forms of each molecule and the lowest path's saddles were relaxed in ωB97X-D3(BJ), in def2-TZVP with def2-SVP on C and H. So were that path's intermediates, and the reactants' complex and the deepest one where the potential binds them by over 34 kJ/mol, in one whole spin. That functional also gave the harmonic vibrations (by finite differences), the dipoles, the Mayer bond orders and the Hirshfeld charges, whose free atoms are spherical, spin-restricted Hartree–Fock ones.", "energies": "Single points on those structures in def2-TZVPD, with no counterpoise correction. ωB97M-V is the main method, and each molecule has the spin that is lowest in it. Open shells are unrestricted, and so is a singlet saddle, pair's complex or molecule with a partly filled d shell, where ωB97X-D3(BJ) finds that lower. Those states were tested for stability only in that functional, from which the others start. The d⁰ molecules of Cr, Ru and Os were tested too, unless a doubt says otherwise, but are taken as open shells only where all four functionals prefer that by 8 kJ/mol or more, since exact exchange favours it. Other singlet molecules are restricted and untested. r²SCAN has no exact exchange, and usually puts barriers too low. Spin–orbit coupling is left out, but for the levels of free O, OH and halogen atoms, which are from separate first-order PBE0 runs in our DFT code.", "thermal_terms": "Ideal gases at 1 bar, of rigid rotors with unscaled harmonic vibrations, each in one conformer. The entropy of modes under about 100 cm⁻¹ is damped by Grimme's formula. All the methods share these terms.", "rates": "Transition-state theory from the free reactants over each saddle, with Eckart's tunnelling. That is in series with their meeting, as hard spheres 5 Å across, and with the products' parting, by detailed balance with such a meeting (or for a single product, with its falling apart at kT/h). They're forward rates, in the limit of high pressure, with any complex in a steady state. An error of 10 kJ/mol changes one eightfold at 300 °C. The shared entropies' error can be tenfold too, and isn't in the spread."}, "known_errors": ["Against measurements on small molecules, ωB97M-V missed three of our five marks. Its reaction enthalpies are off by 7 kJ/mol on average (8%) in 27 cases with no transition metal, which passed, and by 20 (24%) in 14 with one, which missed. Its 16 rates of abstraction are off threefold on average, which passed. Its 12 other rates are off twentyfold, and their changes between like cases by 106%, which missed. The worst are its only two of transition metals: Ti(NMe2)4 with NH3 is ten million times too slow, for no known reason, and Fe(CO)4 with H2, which changes spin, 20,000 times too fast. Its 20 activation energies are off by 7 kJ/mol (42%), which missed. In that order CCSD(T), which lacks that Ti case, is off by 6%, 16%, elevenfold, eightfold and 21%. Four more cases have no calculated rate. Nearly all the rates are of silanes and germanes, and none is of Mo, W, Ru, Rh or Ir, nor of an exchange between centres, a silylation, an addition to an oxo or a transfer of O.", "In 47 random cases with a rate, most of them small, a separate search from other random starts gave one over ten times higher in 1 (2%), by 300,000 times, and over ten times lower in 2.", "DFT refines only the potential's lowest saddle for a stage, unless that fails. "], "molecules": {"Ru(EtCp)(dmpd)": {"spin": "singlet", "reacting_bonds": ["C–H 1.10 Å, order 0.96"], "charges_e": ["Ru +0.34", "C -0.11"], "dipole_D": 1.03, "symmetry_number": 1}, "OH": {"spin": "doublet", "dipole_D": 1.75, "symmetry_number": 1}, "Ru(CH3C(CH2)CHC(CH2)CH2)(EtCp)": {"spin": "doublet", "charges_e": ["Ru +0.41"], "dipole_D": 1.29, "symmetry_number": 1}, "H2O": {"spin": "singlet", "reacting_bonds": ["O–H 0.96 Å, order 1.00"], "dipole_D": 2.05, "symmetry_number": 2}}, "reaction_enthalpy_at_298_K_kJ_mol": {"ωB97M-V": -93.2, "PW6B95-D3(BJ)": -87.5, "PBE0-D3(BJ)": -91.3, "r²SCAN-D4": -98.4, "range": "10.9 kJ/mol, 12% of their mean size", "signs": "agree"}, "of_which_zero_point_kJ_mol": -3.0, "reaction_entropy_at_298_K_J_mol_K": 14.9, "ωB97M-V_reaction_free_energy_at_1_bar_kJ_mol": {"100 °C": -98.4, "200 °C": -99.3, "300 °C": -100.1, "400 °C": -100.8}, "paths": [{"whole_spin": "doublet", "tries": 224, "path": "The lowest found. A lower one may exist.", "stages": [{"saddle_between": "the reactants' complex and the products' complex, by descents on the potential, whose saddle is like this one", "imaginary_mode_cm-1": "1375i", "enthalpy_over_the_free_reactants_at_298_K_kJ_mol": {"ωB97M-V": -17.0, "PW6B95-D3(BJ)": -10.4, "PBE0-D3(BJ)": -21.0, "r²SCAN-D4": -41.6, "range": "31.2 kJ/mol, 139% of their mean size", "signs": "agree"}, "of_which_zero_point_kJ_mol": -4.5, "entropy_at_298_K_J_mol_K": -151.1, "parting": ["C–H 1.38 Å, order 0.52"], "forming": ["O–H 1.24 Å, order 0.42"], "other_bonds_between_the_two": ["Ru–O 2.06 Å, order 0.51"], "charge_on_the_first_reactants_atoms_e": 0.15, "spin_on_them": 0.95, "structure_Å": "Ru 0.00 0.00 0.00; C 1.95 0.24 0.70; H 2.26 1.30 0.75; H 2.46 -0.17 -0.20; C 2.47 -0.50 1.89; C 3.71 0.05 2.56; H 3.50 1.05 2.97; H 4.53 0.16 1.83; H 4.05 -0.60 3.38; C 1.89 -1.65 2.28; H 2.37 -2.29 3.03; C 0.62 -2.11 1.70; C -0.48 -1.20 1.75; H -1.47 -1.66 1.58; H -0.47 -0.52 2.61; C 0.56 -3.34 1.01; H 0.59 -2.65 -0.18; H -0.42 -3.84 0.95; H 1.42 -4.01 1.08; C 0.37 2.41 2.85; H 1.01 3.08 2.26; H 0.88 1.44 2.92; H 0.29 2.83 3.86; C -1.01 2.25 2.22; H -1.54 3.21 2.24; H -1.61 1.55 2.82; C -1.00 1.74 0.80; C -2.03 0.91 0.21; H -2.84 0.44 0.76; C -1.79 0.81 -1.18; H -2.38 0.22 -1.89; C -0.62 1.57 -1.49; H -0.17 1.69 -2.48; C -0.15 2.16 -0.28; H 0.72 2.81 -0.20; O 0.49 -1.73 -1.01; H -0.01 -1.95 -1.80"}], "lowest_complexes_found": [{"what": "the reactants' complex", "enthalpy_over_the_free_reactants_at_298_K_kJ_mol": {"signs": "agree"}, "entropy_at_298_K_J_mol_K": -142.9, "parting": ["C–H 1.10 Å, order 0.96"], "forming": ["O–H 2.65 Å, order 0.00"], "other_bonds_between_the_two": ["Ru–O 1.94 Å, order 0.95"], "charge_on_the_first_reactants_atoms_e": 0.26, "spin_on_them": 0.83}]}], "rates": {"°C": [100, 200, 300, 400], "log10_rate_constant_cm3_per_molecule_and_s": {"ωB97M-V": [-11.9, -12.2, -12.4, -12.5], "PW6B95-D3(BJ)": [-12.9, -13.0, -13.0, -13.0], "PBE0-D3(BJ)": [-11.4, -11.8, -12.1, -12.2], "r²SCAN-D4": [-9.3, -9.7, -10.2, -10.6], "range": [3.6, 3.3, 2.8, 2.4]}, "ωB97M-V_log10_chance_per_collision": [-2.7, -3.0, -3.3, -3.4], "ωB97M-V_limited_at_300_°C_by": "a saddle", "ωB97M-V_tunnelling_factor_at_the_highest_saddle": [1.0, 1.0, 1.0, 1.0]}, "doubts": ["Some of these results are doubtful; see the notes after them."], "notes_on_the_results": {"doubts": ["On the potential the doublet saddle's descent towards the products stops in a strained form, about 45 kJ/mol over them. The way between the two wasn't sought, so the barrier may be higher.", "Its highest saddle lies below the free reactants in electronic energy, where transition-state theory overstates the rate. No barrier was sought on the way into the complex before it."]}, "run_times": ["search over shapes, conformers and spins, with the learned potential OrbMol-v2, 2 runs (34 to 35 atoms): 270 to 311 s each on 16 vCPUs (AMD EPYC).", "ωB97X-D3(BJ) relaxations and vibrations, and single points in four functionals, in PySCF, 2 runs (34 to 35 atoms): 7,739 to 7,988 s each on 16 vCPUs (AMD EPYC).", "search over shapes, conformers and spins, with the learned potential OrbMol-v2, 2 runs (2 to 3 atoms): 9 to 13 s each on 4 vCPUs (Intel Xeon).", "ωB97X-D3(BJ) relaxations and vibrations, and single points in four functionals, in PySCF, 2 runs (2 to 3 atoms): 7 to 18 s each on 4 vCPUs (AMD EPYC).", "search for a reaction's path, with the learned potential OrbMol-v2, 2 runs (37 atoms): 1,683 to 3,522 s each on 16 vCPUs (AMD EPYC).", "ωB97X-D3(BJ) saddle search and vibrations, and single points in four functionals, in PySCF (37 atoms): 19,963 s on 16 vCPUs (Intel Xeon).", "ωB97X-D3(BJ) relaxation of a complex, its vibrations, and single points in four functionals, in PySCF (37 atoms): 14,446 s on 16 vCPUs (AMD EPYC)."]}